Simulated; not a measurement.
{"series": "Wet etching by HO₂⁻, as an oxidant, with 3 further water molecules: Si–Si bonds of a centre with H in cages cut from silicon", "what_changes": "the site", "about": "These values are gathered from the members' own records, and the series may have further members that aren't given here. A pair of members is compared in the methods that have both. The methods disagree on it if two put it in opposite orders, each by more than any stated margin, and it's otherwise too close to tell if one is within that margin. Signs are counted likewise. A percentage is null where the mean size is within the margin. Agreement between methods doesn't show that they're right.", "quantities": [{"quantity": "the free-energy barrier at 25 °C, in kJ/mol, as the largest rise from the separate reactants, their complex or an intermediate", "methods_and_checks": ["Each cluster is a free molecule, whose name gives the bond that breaks after a dash, or as atoms 1 and 2 of its SMILES, and one step's rate isn't a film's etch rate. The functionals' values are def2-TZVPD single points by PySCF 2.15.1, in SMD water unless another continuum is named, on B3LYP-D4's structures, which a learned potential proposed, and with B3LYP-D4's vibrations. Any CCSD(T) is Psi4 1.11's DLPNO, with MP2's correction to the basis limit and ωB97M-V's solvation. The separate reactants are the cluster alone, and the etchant with its waters, each at 1 mol/L but for water, which is pure. Every method's barrier is along the path whose top is the lowest found by ωB97M-V, though it may start from a minimum beside that path, and every method's highest free energy is on that same path, which needn't be the lowest by the other methods. These calculations missed their check against measurements. ωB97M-V's barriers are 13 kJ/mol (17%) off on average for molecules in water, and order 49 of 53 clearly different pairs rightly, but its differences are about as far off as the measured ones are large. Against films' etch rates it's 27 kJ/mol (30%) off for Si, Ge and their compounds, and 44 (54%) too low for metals' oxides. It orders only 24 of 35 clear pairs of films rightly, and wrongly makes nitride faster than silica in dilute HF, and Ge slower than Si in H₂O₂.", "In our oxidations by peroxides, ωB97M-V is on average 14 kJ/mol (about 12% of the barrier) above CCSD(T) at 100 highest saddles whose O–O is over 1.7 Å, by up to 49, but on average level with it at 292 shorter ones. So a barrier with a long O–O is probably too high, and its choice between two mechanisms with unlike O–O lengths is unreliable.", "The products' complex is the lowest oxidised form that was found, which may lie further steps beyond the last saddle."], "members": [{"member": "SiH–Si at a corner of a ten-atom cage cut from silicon and capped with H, as on a (111) face", "note": "Oxidation in several steps.", "ωB97M-V": 58.7, "PBE0-D3(BJ)": 53.3, "r²SCAN-D4": 45.7, "LC-ωPBE-D3(BJ)": 87.0, "ωB97M-V in C-PCM": 53.7}, {"member": "SiH₂–Si on an edge of a ten-atom cage cut from silicon and capped with H, as on a (100) face", "note": "Oxidation in several steps.", "ωB97M-V": 58.3, "PBE0-D3(BJ)": 53.6, "r²SCAN-D4": 43.9, "LC-ωPBE-D3(BJ)": 86.8, "ωB97M-V in C-PCM": 51.8}, {"member": "SiH–Si across the dimer of a nine-atom cage cut from Si(100) and capped with H", "note": "Oxidation in several steps.", "ωB97M-V": 56.7, "PBE0-D3(BJ)": 50.7, "r²SCAN-D4": 42.7, "LC-ωPBE-D3(BJ)": 84.4, "ωB97M-V in C-PCM": 52.6}, {"member": "SiH–Si under the dimer of a nine-atom cage cut from Si(100) and capped with H", "note": "Oxidation in several steps. Its record lists a doubt.", "ωB97M-V": 58.8, "PBE0-D3(BJ)": 50.4, "r²SCAN-D4": 40.3, "LC-ωPBE-D3(BJ)": 90.6, "ωB97M-V in C-PCM": 53.5}], "agreement": {"margin": 4.0, "all methods": {"on_each_member's_sign": {"agree": 4, "disagree": 0}, "on_each_pair's_order": {"agree": 0, "disagree": 0, "too_close_to_tell": 6}}, "PBE0-D3(BJ) against ωB97M-V": {"on_each_member's_sign": {"agree": 4, "disagree": 0}, "on_each_pair's_order": {"agree": 0, "disagree": 0, "too_close_to_tell": 6}, "mean_difference": -6.12, "mean_absolute_difference_as_percent_of_the_mean_size": 10.5, "mean_absolute_difference_in_changes_between_members_as_percent_of_their_mean_size": null}, "r²SCAN-D4 against ωB97M-V": {"on_each_member's_sign": {"agree": 4, "disagree": 0}, "on_each_pair's_order": {"agree": 0, "disagree": 0, "too_close_to_tell": 6}, "mean_difference": -15.0, "mean_absolute_difference_as_percent_of_the_mean_size": 25.8, "mean_absolute_difference_in_changes_between_members_as_percent_of_their_mean_size": null}, "LC-ωPBE-D3(BJ) against ωB97M-V": {"on_each_member's_sign": {"agree": 4, "disagree": 0}, "on_each_pair's_order": {"agree": 0, "disagree": 0, "too_close_to_tell": 6}, "mean_difference": 29.1, "mean_absolute_difference_as_percent_of_the_mean_size": 50.0, "mean_absolute_difference_in_changes_between_members_as_percent_of_their_mean_size": null}, "ωB97M-V in C-PCM against ωB97M-V": {"on_each_member's_sign": {"agree": 4, "disagree": 0}, "on_each_pair's_order": {"agree": 0, "disagree": 0, "too_close_to_tell": 6}, "mean_difference": -5.22, "mean_absolute_difference_as_percent_of_the_mean_size": 9.0, "mean_absolute_difference_in_changes_between_members_as_percent_of_their_mean_size": null}}}, {"quantity": "the path's highest free energy above the separate reactants at 25 °C, in kJ/mol", "methods_and_checks": ["Each cluster is a free molecule, whose name gives the bond that breaks after a dash, or as atoms 1 and 2 of its SMILES, and one step's rate isn't a film's etch rate. The functionals' values are def2-TZVPD single points by PySCF 2.15.1, in SMD water unless another continuum is named, on B3LYP-D4's structures, which a learned potential proposed, and with B3LYP-D4's vibrations. Any CCSD(T) is Psi4 1.11's DLPNO, with MP2's correction to the basis limit and ωB97M-V's solvation. The separate reactants are the cluster alone, and the etchant with its waters, each at 1 mol/L but for water, which is pure. Every method's barrier is along the path whose top is the lowest found by ωB97M-V, though it may start from a minimum beside that path, and every method's highest free energy is on that same path, which needn't be the lowest by the other methods. These calculations missed their check against measurements. ωB97M-V's barriers are 13 kJ/mol (17%) off on average for molecules in water, and order 49 of 53 clearly different pairs rightly, but its differences are about as far off as the measured ones are large. Against films' etch rates it's 27 kJ/mol (30%) off for Si, Ge and their compounds, and 44 (54%) too low for metals' oxides. It orders only 24 of 35 clear pairs of films rightly, and wrongly makes nitride faster than silica in dilute HF, and Ge slower than Si in H₂O₂.", "In our oxidations by peroxides, ωB97M-V is on average 14 kJ/mol (about 12% of the barrier) above CCSD(T) at 100 highest saddles whose O–O is over 1.7 Å, by up to 49, but on average level with it at 292 shorter ones. So a barrier with a long O–O is probably too high, and its choice between two mechanisms with unlike O–O lengths is unreliable.", "The products' complex is the lowest oxidised form that was found, which may lie further steps beyond the last saddle."], "members": [{"member": "SiH–Si at a corner of a ten-atom cage cut from silicon and capped with H, as on a (111) face", "ωB97M-V": 58.7, "PBE0-D3(BJ)": 53.3, "r²SCAN-D4": 45.7, "LC-ωPBE-D3(BJ)": 87.0, "ωB97M-V in C-PCM": 53.7}, {"member": "SiH₂–Si on an edge of a ten-atom cage cut from silicon and capped with H, as on a (100) face", "ωB97M-V": 58.3, "PBE0-D3(BJ)": 53.6, "r²SCAN-D4": 43.9, "LC-ωPBE-D3(BJ)": 86.8, "ωB97M-V in C-PCM": 51.8}, {"member": "SiH–Si across the dimer of a nine-atom cage cut from Si(100) and capped with H", "ωB97M-V": 56.7, "PBE0-D3(BJ)": 50.7, "r²SCAN-D4": 42.7, "LC-ωPBE-D3(BJ)": 84.4, "ωB97M-V in C-PCM": 52.6}, {"member": "SiH–Si under the dimer of a nine-atom cage cut from Si(100) and capped with H", "ωB97M-V": 58.8, "PBE0-D3(BJ)": 50.4, "r²SCAN-D4": 40.3, "LC-ωPBE-D3(BJ)": 90.6, "ωB97M-V in C-PCM": 53.5}], "agreement": {"margin": 4.0, "all methods": {"on_each_member's_sign": {"agree": 4, "disagree": 0}, "on_each_pair's_order": {"agree": 0, "disagree": 0, "too_close_to_tell": 6}}, "PBE0-D3(BJ) against ωB97M-V": {"on_each_member's_sign": {"agree": 4, "disagree": 0}, "on_each_pair's_order": {"agree": 0, "disagree": 0, "too_close_to_tell": 6}, "mean_difference": -6.12, "mean_absolute_difference_as_percent_of_the_mean_size": 10.5, "mean_absolute_difference_in_changes_between_members_as_percent_of_their_mean_size": null}, "r²SCAN-D4 against ωB97M-V": {"on_each_member's_sign": {"agree": 4, "disagree": 0}, "on_each_pair's_order": {"agree": 0, "disagree": 0, "too_close_to_tell": 6}, "mean_difference": -15.0, "mean_absolute_difference_as_percent_of_the_mean_size": 25.8, "mean_absolute_difference_in_changes_between_members_as_percent_of_their_mean_size": null}, "LC-ωPBE-D3(BJ) against ωB97M-V": {"on_each_member's_sign": {"agree": 4, "disagree": 0}, "on_each_pair's_order": {"agree": 0, "disagree": 0, "too_close_to_tell": 6}, "mean_difference": 29.1, "mean_absolute_difference_as_percent_of_the_mean_size": 50.0, "mean_absolute_difference_in_changes_between_members_as_percent_of_their_mean_size": null}, "ωB97M-V in C-PCM against ωB97M-V": {"on_each_member's_sign": {"agree": 4, "disagree": 0}, "on_each_pair's_order": {"agree": 0, "disagree": 0, "too_close_to_tell": 6}, "mean_difference": -5.22, "mean_absolute_difference_as_percent_of_the_mean_size": 9.0, "mean_absolute_difference_in_changes_between_members_as_percent_of_their_mean_size": null}}}]}